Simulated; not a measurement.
{"formula": "Li2AgP4O12", "space_group": "P-1", "property": "magnetic ground state among collinear orders", "method": {"name": "r²SCAN", "program": "dft", "known_error": "On insulators without a U in our tests, it told rightly whether a magnet has a net moment or is an antiferromagnet in 124 of 135, missed measured ordered moments by 0.4 μB on average, and gave an order to 9 of 22 that really have none. Its competing phases and elements may have used any of our builds. Put on one zero, their energies agreed within 0.13 meV per atom in nine of ten, but about one magnetic run in fifty ended in another state."}, "notes": ["The moments are spins alone, and a site's is that within a sphere whose radius is about 0.4 of its atom's shortest bond.", "A label such as O2 counts that element's sites, in the structure's order."], "caution": "Some of these results are doubtful; see the notes after them.", "structure": {"cell": {"a": 5.177, "b": 7.131, "c": 7.178, "alpha": 107.04, "beta": 94.04, "gamma": 108.88}, "sites": [["Li", "2i", 0.3449, 0.2833, 0.44], ["Ag", "1a", 0, 0, 0], ["P", "2i", 0.1418, 0.5805, 0.7734], ["P", "2i", 0.335, 0.7898, 0.2039], ["O", "2i", 0.0406, 0.6499, 0.2327], ["O", "2i", 0.0406, 0.2898, 0.2157], ["O", "2i", 0.304, 0.9953, 0.2086], ["O", "2i", 0.3024, 0.5571, 0.612], ["O", "2i", 0.3523, 0.6677, 0.9805], ["O", "2i", 0.4276, 0.1963, 0.6617]], "relaxed_in": "r²SCAN", "starting_structure": "a guess, made by putting other elements into another crystal's structure, and relaxing or resizing it with learned potentials"}, "values": {"magnetic_order": "antiferromagnetic", "kind_of_order_is_decided_in_this_method": true, "net_moment_μB_per_formula_unit": 0.0, "site_moments_μB": {"Ag": [0.51, -0.51], "O2": [0.07, -0.07], "O3": [0.09, -0.09]}, "list_of_orders": [{"order": "the ground state's order (spins opposed in none of the Ag–Ag pairs at 5.18 Å, all at 7.13 Å and none at 7.18 Å)", "energy_meV_per_magnetic_atom": -0.9}, {"order": "spins opposed in none of the Ag–Ag pairs at 5.18 Å, all at 7.13 Å and all at 7.18 Å", "energy_meV_per_magnetic_atom": -0.8}, {"order": "spins opposed in all of the Ag–Ag pairs at 5.18 Å, all at 7.13 Å and none at 7.18 Å", "energy_meV_per_magnetic_atom": -0.7}, {"order": "spins opposed in all of the Ag–Ag pairs at 5.18 Å, none at 7.13 Å and all at 7.18 Å", "energy_meV_per_magnetic_atom": -0.6}, {"order": "parallel spins", "energy_meV_per_magnetic_atom": 0}]}, "ground_state": {"method": "r²SCAN", "program": "dft", "energy_above_hull_meV_per_atom": 0}, "notes_on_the_results": {"notes": ["By their coarse meshes of k-points, the list's energies can be several meV off.", "The lowest orders that were compared lie within 1 meV per magnetic atom of each other, so in this method the crystal would order only below about 10 K, if at all, unless other pairs of spins couple more strongly.", "Spins are parallel out to 5.18 Å, and opposed in all of the Ag–Ag pairs at 7.13 Å and in none at 7.18 Å. The spins form alternating (010) layers, 6.4 Å apart.", "This is the lowest state found from nine collinear starts. The list's distances and energies, per Ag, are from rougher runs with fewer k-points, on the structure relaxed from parallel spins. With the full k-points, and relaxed only where that promised a gain, this state lies 0.9 meV per Ag below parallel spins. Relaxing this order promised next to no gain, so its structure is the one to which the parallel start relaxed. The list leaves out further states, from −0.5 up.", "Without a U, the gap in r²SCAN of a compound with moments on an open d shell can be several times too narrow."]}}